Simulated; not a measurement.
{"material": "amorphous Si₈₀Al₂₀ oxynitride with 24% N", "family": "silicate, aluminate and oxynitride glasses", "design": {"Al": 20, "Mg": 0, "Sr": 0, "La": 0, "Y": 0, "Sc": 0, "Ta": 0, "Ti": 0, "nitrogen": 24}, "nominal_atomic_percent": {"Si": 29.67, "Al": 7.42, "O": 47.81, "N": 15.1}, "method": "One small cell of this glass, which a learned potential quenched from the melt. r²SCAN in the DFT code relaxed the atoms without spin, in a cell whose volume the potential had set, and HSE06 was run on the result. A gap lies between a cell's highest filled and lowest empty levels at Γ, so tail and defect states count. The formation energy is from the elements' crystals and O₂ and N₂ molecules, with no correction. The quench is many orders of magnitude faster than any real melt's, and the glass has no hydrogen or pores, so a deposited film may be denser or lighter. This composition may crystallise, unmix or lose nitrogen when it is really melted.", "check_against_measurements": "None of these values has been checked against measurements.", "atoms_in_the_cell": {"Al": 6, "N": 12, "O": 37, "Si": 23}, "shows_crystalline_order": false, "formation_energy_ev_per_atom": -2.423, "r2scan_gap_ev": 4.534, "hse06_gap_ev": 5.553, "relaxation": {"converged": true, "steps": 7, "energy_change_ev": -0.105, "largest_force_left_ev_per_angstrom": 0.042}, "structure_from_the_learned_potential": {"cubic_cell_side_angstrom": 10.029, "positions_angstrom": {"Al": [[7.399, 4.899, 6.657], [3.471, 0.28, 4.283], [2.54, 4.055, 9.74], [3.323, 2.636, 7.076], [9.722, 8.316, 7.456], [0.984, 4.804, 4.52]], "N": [[5.986, 8.033, 7.418], [8.273, 6.653, 2.343], [6.592, 0.929, 6.825], [3.729, 9.479, 8.236], [7.406, 1.916, 4.236], [6.325, 5.787, 1.165], [4.823, 7.021, 9.469], [6.175, 0.214, 9.396], [7.368, 9.083, 5.011], [8.921, 4.882, 0.256], [7.271, 2.661, 9.148], [9.615, 8.922, 2.995]], "O": [[3.111, 6.852, 7.426], [2.147, 1.55, 7.671], [1.924, 2.779, 0.656], [5.156, 0.584, 4.494], [2.471, 4.247, 3.729], [7.234, 6.286, 5.684], [5.171, 7.504, 4.605], [9.674, 1.688, 2.758], [4.063, 6.695, 2.181], [4.672, 2.07, 8.24], [8.366, 9.253, 7.958], [6.415, 1.777, 1.611], [3.034, 4.163, 7.932], [9.528, 0.699, 5.105], [3.488, 9.008, 3.159], [1.142, 9.102, 7.865], [9.56, 6.891, 8.457], [9.828, 3.462, 4.673], [9.736, 8.114, 5.717], [3.579, 2.577, 5.384], [6.194, 3.631, 6.72], [3.883, 4.652, 0.531], [2.961, 1.683, 2.996], [0.476, 7.036, 1.015], [1.259, 0.322, 1.335], [6.966, 5.494, 8.425], [0.545, 6.217, 3.581], [5.998, 8.396, 2.243], [2.637, 9.879, 5.725], [7.381, 7.796, 9.973], [8.589, 0.503, 0.767], [7.625, 3.863, 2.572], [3.759, 0.946, 0.547], [1.426, 5.394, 9.104], [5.073, 3.297, 3.308], [1.36, 5.273, 6.195], [8.782, 4.204, 7.495]], "Si": [[8.105, 4.173, 8.954], [6.288, 2.366, 7.695], [2.155, 5.533, 7.507], [9.157, 2.072, 4.259], [4.188, 7.859, 8.131], [6.552, 2.686, 2.959], [7.216, 1.285, 0.286], [6.491, 7.699, 5.561], [4.637, 7.919, 3.088], [0.031, 6.146, 9.763], [9.871, 7.213, 2.562], [6.62, 0.649, 5.113], [6.855, 9.639, 7.89], [4.672, 5.981, 0.853], [4.513, 0.623, 9.199], [9.763, 0.294, 1.933], [6.452, 6.985, 8.897], [2.302, 10.005, 7.296], [7.846, 5.14, 1.647], [9.115, 9.168, 4.695], [7.001, 7.381, 1.502], [2.434, 1.437, 1.364], [3.538, 3.092, 3.848]]}}, "structure_relaxed_by_dft": {"cubic_cell_side_angstrom": 10.029, "positions_angstrom": {"Al": [[7.404, 4.903, 6.657], [3.462, 0.242, 4.277], [2.547, 4.051, 9.748], [3.341, 2.654, 7.077], [9.744, 8.351, 7.457], [0.989, 4.809, 4.504]], "N": [[5.982, 7.998, 7.444], [8.273, 6.646, 2.342], [6.567, 0.904, 6.814], [3.739, 9.484, 8.205], [7.389, 1.927, 4.237], [6.324, 5.791, 1.136], [4.801, 7.016, 9.497], [6.179, 0.229, 9.38], [7.368, 9.081, 5.008], [8.92, 4.901, 0.237], [7.304, 2.649, 9.151], [9.618, 8.932, 3.004]], "O": [[3.107, 6.87, 7.434], [2.177, 1.565, 7.685], [1.919, 2.79, 0.678], [5.141, 0.562, 4.484], [2.459, 4.232, 3.69], [7.248, 6.288, 5.677], [5.151, 7.52, 4.635], [9.671, 1.696, 2.758], [4.057, 6.649, 2.228], [4.684, 2.087, 8.255], [8.366, 9.271, 7.937], [6.424, 1.763, 1.606], [3.039, 4.175, 7.946], [9.513, 0.716, 5.108], [3.459, 8.97, 3.15], [1.147, 9.149, 7.897], [9.617, 6.901, 8.427], [9.808, 3.484, 4.654], [9.761, 8.135, 5.721], [3.589, 2.612, 5.389], [6.223, 3.608, 6.728], [3.896, 4.632, 0.539], [2.954, 1.663, 3.013], [0.477, 7.048, 1.018], [1.258, 0.322, 1.333], [6.973, 5.489, 8.422], [0.547, 6.227, 3.578], [5.984, 8.373, 2.257], [2.598, 9.896, 5.711], [7.379, 7.795, 9.973], [8.604, 0.505, 0.756], [7.611, 3.856, 2.54], [3.741, 0.938, 0.534], [1.438, 5.402, 9.124], [5.057, 3.297, 3.279], [1.379, 5.269, 6.193], [8.792, 4.195, 7.483]], "Si": [[8.127, 4.164, 8.943], [6.305, 2.336, 7.704], [2.164, 5.54, 7.513], [9.145, 2.08, 4.255], [4.204, 7.858, 8.144], [6.538, 2.684, 2.949], [7.231, 1.276, 0.285], [6.489, 7.696, 5.556], [4.623, 7.902, 3.103], [0.027, 6.172, 9.759], [9.87, 7.227, 2.566], [6.604, 0.641, 5.098], [6.847, 9.617, 7.879], [4.66, 5.965, 0.884], [4.508, 0.615, 9.189], [9.765, 0.304, 1.939], [6.428, 6.949, 8.942], [2.297, 0.001, 7.285], [7.834, 5.143, 1.626], [9.121, 9.185, 4.715], [6.993, 7.378, 1.502], [2.429, 1.437, 1.372], [3.533, 3.089, 3.847]]}}, "run_times": ["a learned potential's quench at 7 K/ps in LAMMPS, 4 melts to a run, 4 runs (399 to 402 atoms): 4,137 to 4,660 s each on 4 vCPUs (AMD EPYC).", "a learned potential's quench of 6 small cells in LAMMPS (81 atoms): 230 s on 4 vCPUs (AMD EPYC).", "r²SCAN relaxation, 6 runs (78 to 81 atoms): 17 to 76 s each on 16 vCPUs (AMD EPYC, Intel Xeon).", "r²SCAN single point, 6 runs (78 to 81 atoms): 5 to 13 s each on 16 vCPUs (AMD EPYC, Intel Xeon).", "HSE06 single point, 6 runs (78 to 81 atoms): 11 to 24 s each on 16 vCPUs (AMD EPYC)."]}